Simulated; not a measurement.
{"formula": "Mg2AlSi", "space_group": "P2_1/m", "property": "plasma frequency and Fermi velocity", "method": {"name": "r²SCAN", "program": "The DFT code and BoltzTraP2 26.3.1", "known_error": "In our tests on 28 metals, its plasma frequencies missed the measured ones by 13% in the median and were mostly too high, most of all in the magnets Fe and FeSn, at 1.7 and 2.6 times the measured."}, "notes": ["BoltzTraP2 interpolated the bands from 372 irreducible k-points. The sums over the Fermi surface are at 300 K, without spin–orbit coupling. The plasma frequency is Drude's, unscreened. All electrons are taken to have one mean free path λ, which isn't calculated. Correlations that make electrons heavier are left out."], "caution": "The crystal's structure or ground state is in some doubt; see the notes after the results.", "structure": {"cell": {"a": 5.686, "b": 3.908, "c": 6.948, "beta": 100.29}, "sites": [["Mg", "2e", 0.1124, 0.25, 0.3772], ["Mg", "2e", 0.7182, 0.25, 0.9192], ["Al", "2e", 0.5929, 0.25, 0.3535], ["Si", "2e", 0.1988, 0.25, 0.7909]], "relaxed_in": "r²SCAN", "starting_structure": "a guess, made by putting other elements into a known structure and scaling its cell"}, "values": {"plasma_frequency_eV": 4.58, "rms_fermi_velocity_1e5_m_per_s": 8.03, "resistivity_times_mean_free_path_1e-16_ohm_m2": 20.7, "lowest_plasma_frequency_eV": 3.31, "highest_plasma_frequency_eV": 5.3, "resistivity_times_mean_free_path_along_best_axis_1e-16_ohm_m2": 15.8, "resistivity_times_mean_free_path_along_worst_axis_1e-16_ohm_m2": 33.8}, "ground_state": {"method": "r²SCAN", "program": "dft", "energy_above_hull_meV_per_atom": 143, "magnetic_order": "none"}, "notes_on_the_results": {"notes": ["The plasma frequency is 5.30 eV along b, 4.90 at 11° from [101] and 3.31 at 22° from a, with a root mean square of 4.58. On their own k-mesh, these sums have 0.24 states per eV and atom at the Fermi level.", "The resistivity times λ is 15.8 × 10⁻¹⁶ Ω m² along b, 19.2 at 4° from [101] and 33.8 at 16° from [10−1], with a harmonic mean of 20.7.", "The remaining notes are on the crystal's structure and ground state.", "The crystal's relaxation moved far from the starting structure."]}, "run_times": {"this_property": ["r²SCAN single point with band energies, 3 runs (8 atoms, 280 k-points): from 8 s (bands at 140 k-points) to 9 s (bands at 320 k-points) on 16 vCPUs (AMD EPYC), summing to 26 s.", "BoltzTraP2, band interpolation and Boltzmann transport, 2 runs (8 atoms): 9 s (5 bands, 140 irreducible k-points) and 16 s (8 bands, 372 irreducible k-points) on 4 vCPUs (AMD EPYC).", "Together these used 8.6 vCPU-minutes."]}}